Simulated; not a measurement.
{"formula": "Zr2AlSe", "space_group": "Cmcm", "property": "plasma frequency and Fermi velocity", "method": {"name": "r²SCAN", "program": "The DFT code and BoltzTraP2 26.3.1", "known_error": "In our tests on 28 metals, its plasma frequencies missed the measured ones by 13% in the median and were mostly too high, most of all in the magnets Fe and FeSn, at 1.7 and 2.6 times the measured."}, "notes": ["BoltzTraP2 interpolated the bands from 585 irreducible k-points. The sums over the Fermi surface are at 300 K, without spin–orbit coupling. The plasma frequency is Drude's, unscreened. All electrons are taken to have one mean free path λ, which isn't calculated. Correlations that make electrons heavier are left out."], "values": {"plasma_frequency_eV": 3.35, "rms_fermi_velocity_1e5_m_per_s": 4.52, "resistivity_times_mean_free_path_1e-16_ohm_m2": 21.7, "lowest_plasma_frequency_eV": 1.26, "highest_plasma_frequency_eV": 4.14, "resistivity_times_mean_free_path_along_best_axis_1e-16_ohm_m2": 14.3, "resistivity_times_mean_free_path_along_worst_axis_1e-16_ohm_m2": 113}, "structure": {"cell": {"a": 3.741, "b": 22.08, "c": 3.887}, "sites": [["Zr", "4c", 0, 0.0716, 0.25], ["Zr", "4c", 0, 0.3358, 0.25], ["Al", "4c", 0, 0.4629, 0.25], ["Se", "4c", 0, 0.1979, 0.25]], "relaxed_in": "r²SCAN", "starting_structure": "a guess, made by putting other elements into another crystal's structure, and relaxing or resizing it with learned potentials"}, "ground_state": {"method": "r²SCAN", "program": "dft", "energy_above_hull_meV_per_atom": 17, "magnetic_order": "none"}, "notes_on_the_results": {"notes": ["The plasma frequency is 4.14 eV along a, 3.87 along c and 1.26 along b, with a root mean square of 3.35. On their own k-mesh, these sums have 0.42 states per eV and atom at the Fermi level.", "The resistivity times λ is 14.3 × 10⁻¹⁶ Ω m² along a, 16.8 along c and 113 along b, with a harmonic mean of 21.7."]}, "run_times": {"this_property": ["r²SCAN single point with band energies, 5 runs (8 atoms, 384 k-points): from 7 s (bands at 108 k-points) to 12 s (bands at 585 k-points) on 16 vCPUs (AMD EPYC), summing to 46 s.", "BoltzTraP2, band interpolation and Boltzmann transport, 3 runs (8 atoms, 6 bands): from 4 s (108 irreducible k-points) to 6 s (585 irreducible k-points) on 4 vCPUs (AMD EPYC), summing to 14 s.", "Together these used 13 vCPU-minutes."]}}